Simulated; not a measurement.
{"formula": "Fr3Li2F5", "space_group": "Fmm2", "property": "effective masses", "method": {"name": "r²SCAN without spin–orbit coupling or phonons, as the bare bands' conductivity masses, averaged over each edge's carriers at 300 K", "program": "The DFT code and BoltzTraP2 26.3.1", "known_error": "In our tests against HSE06 with spin–orbit coupling, r²SCAN's mean masses were 8% off for the electrons of 12 semiconductors and 13% off for the holes of nine, which were mostly too light."}, "notes": ["A carrier's mass is the harmonic mean over directions.", "The distance to the next band is the least at one k-point, among the states within 0.1 eV of the edge.", "Spin–orbit coupling on its heavy atoms can change the masses markedly.", "Values are capped at 50 mₑ. A heavier mass is only rough, and the interpolation's noise can make it far too light.", "Coordinates of k are in the reciprocal axes of the conventional cell.", "The remaining notes are on the crystal's structure and ground state.", "Nearly all the compounds of Fr from which the hull is built are copies of like elements' compounds, so a missing competing phase is likelier than usual.", "The gap of a halide in r²SCAN is typically 25 to 35% too narrow, by our tests.", "With spin–orbit coupling a gap in r²SCAN is usually too narrow, so it needn't be nearer the real one than the gap without."], "values": {"electron_mass_mₑ": 0.42, "electron_masses_by_direction_mₑ": {"along c": 0.38, "along a": 0.39, "along b": 0.51}, "electron_density_of_states_mass_mₑ": 0.42, "effective_density_of_conduction_states_at_300_K_per_cm3": 6.8e+18, "conduction_bottom_at": "Γ", "distance_to_the_next_conduction_band_eV": 0.73, "hole_mass_mₑ": 1.8, "hole_masses_by_direction_mₑ": {"along a": 0.73, "along c": 3.2, "along b": "over 50"}, "hole_density_of_states_mass_mₑ": 4.2, "effective_density_of_valence_states_at_300_K_per_cm3": 2.1e+20, "valence_top_at": "zone-boundary point k = (0, 0, 1)", "distance_to_the_next_valence_band_eV": 0.0}, "structure": {"cell": {"a": 5.99, "b": 22.682, "c": 6.06}, "sites": [["Fr", "4a", 0, 0, 0], ["Fr", "8c", 0, 0.1373, 0.4961], ["Li", "8c", 0, 0.2214, 0.0239], ["F", "4a", 0, 0, 0.5012], ["F", "8b", 0.25, 0.25, 0.1885], ["F", "8c", 0, 0.1408, 0.9945]], "relaxed_in": "r²SCAN", "starting_structure": "a guess, made by putting other elements into another crystal's structure, with its cell estimated from like compounds, by learned potentials and a fit to DFT's volumes"}, "ground_state": {"method": "r²SCAN", "program": "dft", "energy_above_hull_meV_per_atom": 56, "magnetic_order": "none"}, "notes_on_the_results": {"notes": ["Holes, whose edge lies at the zone-boundary point k = (0, 0, 1): 0.73 mₑ along a, 3.20 along c and over 1600 along b, with a harmonic mean of 1.77. Their density-of-states mass, with all bands and valleys, is 4.18 mₑ. At the edge's own wavevector, the next band lies 0.05 eV lower. Among the states within 0.1 eV of the edge, that vertical distance falls to zero."]}, "run_times": {"this_property": ["r²SCAN single point with band energies, 2 runs (10 atoms, 40 k-points): 12 s (bands at 1 k-point) and 32 s (bands at 61 k-points) on 4 vCPUs (Intel Xeon).", "r²SCAN single point with band energies, 5 runs (10 atoms, 40 k-points): from 30 s (bands at 285 k-points) to 41 s (bands at 260 k-points) on 16 vCPUs (Intel Xeon), summing to 3.1 min.", "BoltzTraP2, band interpolation and Boltzmann transport (10 atoms, 7 bands, 814 irreducible k-points): 30 s on 4 vCPUs (AMD EPYC).", "Together these used 54 vCPU-minutes."]}}